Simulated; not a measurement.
{"material": "Pnma YCrO₃(100) on F-43m InP(110)", "family": "junctions of semiconductors and insulators", "design": {"substrate": "InP", "film": "YCrO3", "fit": 1}, "method": "One abrupt interface between two stoichiometric slabs in vacuum, at 0 K, with the film strained to the substrate. Indices are on the axes of each space group's standard setting. Each crystal was relaxed beforehand in r²SCAN+rVV10 in VASP. The learned potential PET-MAD ranked its faces and endings, and with D3 chose the arrangement, and but for magnetic metals and some other magnets set the film's thinning and inner displacements and each slab's far face, which DFT holds as they are. r²SCAN+rVV10 in our DFT code (PAW, 480 eV, dipole correction) relaxed up to 6 Å on each side of the interface, and the same atoms of each slab alone, for up to three pairs of endings. The values are those of the pair with the highest work of separation less the cost of its two cuts, which is the potential's less what the bare slabs gain in DFT. Band edges are those of the unstrained bulk crystals in HSE06, plus any spin–orbit shift from r²SCAN in VASP, lined up by the atoms' potentials in each slab's middle, and followed to the interface along any field there.", "check_against_measurements": {"summary": "The valence offsets were compared with published measurements on 103 pairs, whatever face was measured, and the conduction offsets on 40, many of them derived from measured gaps. They were 0.91 and 0.93 eV off (root mean square). Half of the valence offsets were within 0.38 eV, but 19 missed by over 1 eV, and the worst by 3.9 eV. Sorted afterwards, those with a face that is said to be made neutral by a partly filled plane, or with a warning of a field, did no better than predicting no change, and those with a gap of over 6 eV were about 1.2 eV off. The work and the dipole are unchecked. About a fifth of the library was added after this comparison: most of its magnets, ordered alloys and semimetals, every crystal of over 24 atoms, and those with Pr, Nd or a noble gas.", "properties": {"valence offset": {"bar": "missed, with a mean error in a change of 0.92 eV, against a bar of 0.35 and 1.76 for predicting no change", "least_change_taken_as_resolved": "0.95 eV"}, "conduction offset": {"bar": "missed, with a mean error in a change of 0.70 eV, against a bar of 0.35 and 1.42 for predicting no change", "least_change_taken_as_resolved": "0.95 eV"}}}, "known_limit": "Our DFT code often warns that a k-mesh, which is shifted off Γ, lacks the crystal's symmetry. For 107 bulk crystals with that warning, the HSE06 gaps were within 0.1 eV of VASP's. Its effect on the slabs is untested.", "warnings": ["HSE06 can miss a magnet's gap by over 1 eV. It makes those of iron(III)'s and chromium(III)'s oxides too wide, and those of manganese(II)'s compounds too narrow.", "Nothing tests how far the two crystals would react in time, or whether this interface could be grown. Other faces, endings or oxygen contents can give very different values."], "substrate": {"formula": "InP", "space_group": "F-43m", "lattice_lengths_A": [5.886, 5.886, 5.886], "face": "(110)", "cells_in_the_ending": 1, "outer_planes_before_relaxing": "InP, InP at 2.1 Å", "on_the_relaxed_bare_face": "each element's outermost atom lies at a depth of 0.0 Å for P and 0.7 Å for In", "hse06_gap_eV": 1.38, "r2scan_rvv10_gap_without_spin_orbit_coupling_eV": 1.06, "spin_orbit_coupling_included": true, "bare_ionisation_energy_eV": 5.61, "bare_electron_affinity_eV": 4.23}, "film": {"formula": "YCrO3", "space_group": "Pnma", "lattice_lengths_A": [5.527, 7.524, 5.227], "face": "(100)", "cells_in_the_ending": 1, "outer_planes_before_relaxing": "O₂, YO at 0.8 Å, Cr₂O at 1.2 Å, Y at 1.5 Å", "on_the_relaxed_bare_face": "each element's outermost atom lies at a depth of 0.0 Å for O, 0.6 Å for Y and 1.0 Å for Cr", "space_group_note": "The group is that without the spins. The cell was relaxed in a magnetic order of lower symmetry.", "note": "The lattice lengths are the unstrained crystal's, and the bare levels the strained film's.", "hse06_gap_eV": 4.43, "r2scan_rvv10_gap_without_spin_orbit_coupling_eV": 2.53, "spin_orbit_coupling_included": false, "bare_ionisation_energy_eV": 6.51, "bare_electron_affinity_eV": 2.07}, "fit": "2 cells of YCrO₃(100) on 3 of InP(110), with [010] along [1-1-2], in 73.5 Å² and 206 atoms; the film is strained by −2.5% and −4.2% in the plane and +3.3% along its normal", "values": {"valence_offset_eV": -0.9, "conduction_offset_eV": 2.16, "work_of_separation_J_per_m2": 0.77, "shortest_distance_across_A": 1.67, "interface_dipole_eV": -0.0, "alignment": "straddling (type I), with the lower conduction edge in InP and the higher valence edge in InP"}, "standard_errors": {}, "definitions": {"valence_offset_eV": "The film's valence edge less the substrate's.", "conduction_offset_eV": "The film's conduction edge less the substrate's.", "work_of_separation_J_per_m2": "The energy to part the interface into two relaxed slabs, with the film still strained.", "shortest_distance_across_A": "The shortest distance between an atom of the substrate and one of the film.", "interface_dipole_eV": "How far joining raises the film's levels against the substrate's, from where a common vacuum level puts them."}, "search": ["the learned potential PET-MAD, with D3's dispersion, relaxed 32 placings, and has a work of separation of 0.80 J/m² for this one", "InP ends, before relaxing and in one cell of its face, in InP, InP at 2.1 Å", "YCrO₃ ends, before relaxing and in one cell of its face, in O₂, YO at 0.8 Å, Cr₂O at 1.2 Å, Y at 1.5 Å", "the potential has no spin, and was given Ga in place of Cr"], "other_endings": [], "bonding": "shortest distance across 1.67 Å (O–P, the film's atom first); contacts within 1.17 times their covalent radii and 0.7 Å of both atoms' shortest: O–P 1.4 per nm² at 1.67 Å, O–In 4.1 per nm² at 2.11–2.22 Å, Cr–P 1.4 per nm² at 2.49 Å, Y–P 2.7 per nm² at 2.78–3.17 Å", "magnetism": ["bulk YCrO₃ is antiferromagnetic, with 2.8 µB on Cr, which came lowest from 4 collinear starts in VASP's r²SCAN before it was relaxed, by 7 meV for each magnetic atom; longer and non-collinear orders weren't tried, and the real crystal's may differ", "in our DFT code's spheres, which differ from VASP's, its magnetic atoms nearest the interface have 2.2 to 2.8 µB on Cr, against 2.2 µB on Cr at the bare face; inside the slab they have 2.2 µB on Cr", "YCrO₃'s cells are counted as magnetic ones, and its slab's moments needn't cancel", "YCrO₃'s edges leave out spin–orbit coupling", "with spins started as in the bulk, the joined cell has 0.0 µB, and its parts 0.0"], "moments_of_the_structures_atoms_bohr_magnetons": [-0.0, 0.0, 0.0, 0.0, 0.0, 0.0, 0.0, 0.0, 0.0, 0.0, 0.0, 0.0, 0.0, 0.0, 0.0, 0.0, 0.0, 0.0, 0.0, -0.0, 0.0, -0.0, 0.0, 0.0, 0.0, 0.0, 0.0, 0.0, 0.0, 0.0, 0.0, 0.0, 0.0, 0.0, 0.0, 0.0, 0.0, 0.0, 0.0, 0.0, 0.0, 0.01, 0.0, 0.02, -0.0, -0.0, -0.0, -0.0, -0.0, -0.0, -0.0, -0.0, -0.0, -0.0, -0.0, -0.0, -0.0, -0.0, -0.0, -0.0, -0.0, -0.0, -0.0, -0.02, -0.01, -0.07, -0.04, 0.04, 0.0, 0.0, 2.15, -2.15, 0.0, 0.0, 0.0, -0.0, -0.01, 0.01, -0.0, -0.0, -2.23, 2.24, 0.0, -0.0, 0.0, -0.0, -0.01, 0.01, 0.0, -0.0, 2.24, -2.24, -0.0, -0.0, -0.01, 0.01, 0.01, -0.01, -0.0, -0.0, -2.24, 2.24, -0.0, -0.0, 0.01, -0.01, -0.01, 0.01, -0.0, -0.0, 2.24, -2.24, -0.0, -0.0, -0.01, 0.0, 0.0, -0.0, -0.0, 0.0, -2.24, 2.22, 0.0, -0.0, -0.02, -0.01, -0.02, -0.01, -0.0, -0.0, 2.17, -2.44, -0.02, 0.01, -0.06, 0.05, -0.04, 0.04, 0.0, 0.0, 2.15, -2.15, 0.0, 0.0, 0.0, -0.0, -0.01, 0.01, -0.0, -0.0, -2.23, 2.24, 0.0, -0.0, 0.0, -0.0, -0.01, 0.01, -0.0, -0.0, 2.24, -2.24, -0.0, -0.0, -0.01, 0.01, 0.01, -0.01, -0.0, -0.0, -2.24, 2.24, -0.0, -0.0, 0.01, -0.01, -0.01, 0.01, 0.0, 0.0, 2.24, -2.24, -0.0, 0.0, 0.0, 0.0, 0.0, -0.0, -0.0, 0.0, -2.22, 2.23, 0.0, -0.0, -0.02, 0.01, 0.0, -0.01, 0.0, -0.03, 2.83, -2.25, 0.01, -0.01, -0.01, 0.01], "structure": {"cell_A": [[4.162, 5.886, 0.0], [-8.324, 5.886, 0.0], [0.0, 0.0, 56.0]], "symbols": "In P In P In P In P In P In P In P In P In P In P In P In P In P In P In P In P In P In P In P In P In P In P In P In P In P In P In P In P In P In P In P In P In P O O Y O Cr Cr O Y O O O O Y O Cr Cr O Y O O O O Y O Cr Cr O Y O O O O Y O Cr Cr O Y O O O O Y O Cr Cr O Y O O O O Y O Cr Cr O Y O O O O Y O Cr Cr O Y O O O O Y O Cr Cr O Y O O O O Y O Cr Cr O Y O O O O Y O Cr Cr O Y O O O O Y O Cr Cr O Y O O O O Y O Cr Cr O Y O O O O Y O Cr Cr O Y O O O O Y O Cr Cr O Y O O", "substrate_atoms": 66, "positions_from_the_learned_potential_A": [[-4.16, 5.47, 7.73], [-2.08, 10.12, 7.07], [-2.08, 8.82, 9.29], [-4.16, 7.35, 9.39], [-4.16, 5.87, 11.48], [-2.08, 10.27, 11.42], [-2.08, 8.83, 13.53], [-4.16, 7.36, 13.53], [-4.16, 5.89, 15.61], [-2.08, 10.3, 15.61], [-2.08, 8.83, 17.69], [-4.16, 7.36, 17.69], [-4.16, 5.89, 19.77], [-2.08, 10.3, 19.77], [-2.08, 8.83, 21.85], [-4.16, 7.36, 21.85], [-4.21, 5.78, 23.82], [-2.14, 10.22, 24.02], [-2.16, 8.52, 25.95], [-4.32, 7.23, 25.9], [-4.55, 5.58, 27.75], [-2.26, 9.84, 28.14], [-4.16, 11.35, 7.73], [2.08, 4.23, 7.07], [-6.24, 8.82, 9.29], [0.0, 1.47, 9.39], [-4.16, 11.75, 11.48], [2.08, 4.38, 11.42], [2.08, 2.94, 13.53], [0.0, 1.47, 13.53], [0.0, 0.0, 15.61], [2.08, 4.41, 15.61], [2.08, 2.94, 17.69], [0.0, 1.47, 17.69], [0.0, 0.0, 19.77], [2.08, 4.41, 19.77], [2.08, 2.94, 21.85], [0.0, 1.47, 21.85], [-0.01, 0.03, 23.95], [2.09, 4.43, 23.93], [2.05, 2.92, 25.94], [-0.04, 1.52, 26.12], [-4.08, 11.63, 28.01], [2.29, 4.12, 28.14], [-0.0, 5.47, 7.73], [-2.08, 4.23, 7.07], [-2.08, 2.93, 9.29], [0.0, 7.35, 9.39], [0.0, 5.87, 11.48], [-2.08, 4.38, 11.42], [-2.08, 2.94, 13.53], [-0.0, 7.36, 13.53], [0.0, 5.89, 15.61], [-2.08, 4.41, 15.61], [-2.08, 2.94, 17.69], [-0.0, 7.36, 17.69], [0.0, 5.89, 19.77], [-2.08, 4.41, 19.77], [-2.08, 2.94, 21.85], [-0.0, 7.36, 21.85], [0.07, 5.93, 23.91], [-2.02, 4.48, 23.9], [-1.99, 3.19, 26.04], [0.17, 7.51, 25.97], [0.57, 5.92, 27.83], [-2.03, 5.1, 27.89], [2.77, 5.09, 48.93], [0.84, 2.36, 48.93], [-1.03, 1.32, 48.5], [-0.49, 5.35, 48.41], [-2.01, 4.31, 48.03], [-0.02, 7.13, 48.03], [-7.09, 5.6, 48.5], [1.19, 4.16, 47.72], [1.61, 6.53, 46.9], [-0.91, 2.97, 46.9], [-4.98, 10.33, 46.27], [-6.69, 7.91, 46.27], [-2.86, 2.61, 45.65], [0.74, 4.47, 45.43], [0.13, 2.7, 45.22], [2.21, 5.64, 45.21], [-0.45, 0.91, 45.01], [-5.15, 8.64, 44.75], [1.15, 6.87, 44.08], [-1.38, 3.29, 44.08], [2.79, 4.77, 43.46], [1.14, 2.44, 43.45], [-0.99, 1.29, 42.79], [-0.46, 5.33, 42.55], [-1.94, 4.17, 42.34], [0.14, 7.11, 42.34], [-7.59, 5.95, 42.14], [1.27, 4.1, 41.9], [1.65, 6.51, 41.23], [-0.87, 2.95, 41.23], [-5.03, 10.3, 40.6], [-6.67, 7.98, 40.6], [-2.89, 2.63, 39.94], [0.73, 4.48, 39.7], [0.14, 2.7, 39.49], [2.22, 5.64, 39.49], [-0.46, 0.91, 39.28], [-5.16, 8.65, 39.04], [1.14, 6.86, 38.38], [-1.38, 3.29, 38.38], [2.79, 4.77, 37.75], [1.14, 2.44, 37.74], [-0.99, 1.29, 37.08], [-0.46, 5.33, 36.84], [-1.94, 4.17, 36.64], [0.14, 7.11, 36.64], [-7.59, 5.95, 36.43], [1.27, 4.1, 36.19], [1.65, 6.51, 35.52], [-0.87, 2.95, 35.52], [-5.02, 10.29, 34.85], [-6.68, 7.97, 34.86], [-2.92, 2.65, 34.23], [0.78, 4.45, 33.85], [0.09, 2.66, 33.84], [2.22, 5.67, 33.81], [-0.43, 0.87, 33.5], [-5.22, 8.68, 33.28], [1.1, 6.84, 32.64], [-1.34, 3.27, 32.75], [2.81, 4.81, 31.92], [1.18, 2.39, 31.91], [-1.01, 1.36, 31.33], [-0.85, 5.48, 30.81], [-1.89, 3.96, 29.82], [0.22, 7.24, 31.0], [-7.68, 5.97, 30.31], [1.03, 4.23, 30.64], [1.44, 6.45, 29.84], [-0.48, 2.83, 29.82], [-1.39, 8.04, 48.93], [-3.32, 5.3, 48.93], [-5.19, 4.26, 48.5], [-4.65, 8.29, 48.41], [-6.18, 7.26, 48.03], [-4.19, 10.07, 48.03], [-2.93, 2.66, 48.5], [-2.97, 7.11, 47.72], [-2.56, 9.48, 46.9], [-5.07, 5.92, 46.9], [-0.82, 7.39, 46.27], [-2.52, 4.97, 46.27], [-7.02, 5.55, 45.65], [-3.42, 7.42, 45.43], [-4.03, 5.65, 45.22], [-1.95, 8.58, 45.21], [-4.62, 3.85, 45.01], [-0.99, 5.7, 44.75], [-3.01, 9.81, 44.08], [-5.54, 6.24, 44.08], [-1.38, 7.71, 43.46], [-3.02, 5.39, 43.45], [-5.15, 4.24, 42.79], [-4.62, 8.27, 42.55], [-6.1, 7.11, 42.34], [-4.02, 10.05, 42.34], [-3.43, 3.01, 42.14], [-2.89, 7.04, 41.9], [-2.51, 9.45, 41.23], [-5.03, 5.89, 41.23], [-0.86, 7.36, 40.6], [-2.51, 5.04, 40.6], [-7.05, 5.57, 39.94], [-3.43, 7.42, 39.7], [-4.02, 5.64, 39.49], [-1.94, 8.58, 39.49], [-4.62, 3.86, 39.28], [-0.99, 5.71, 39.04], [-3.02, 9.8, 38.38], [-5.54, 6.24, 38.38], [-1.38, 7.71, 37.75], [-3.02, 5.39, 37.74], [-5.15, 4.24, 37.08], [-4.62, 8.27, 36.84], [-6.1, 7.11, 36.64], [-4.02, 10.05, 36.64], [-3.43, 3.01, 36.43], [-2.89, 7.04, 36.19], [-2.51, 9.45, 35.52], [-5.03, 5.89, 35.52], [-0.88, 7.31, 34.8], [-2.52, 5.03, 34.86], [-7.05, 5.56, 34.25], [-3.49, 7.51, 33.99], [-4.05, 5.7, 33.81], [-1.95, 8.58, 33.81], [-4.65, 3.88, 33.59], [-1.1, 5.57, 33.19], [-2.99, 9.86, 32.61], [-5.63, 6.27, 32.66], [-1.35, 7.82, 31.92], [-3.15, 5.54, 32.11], [-4.99, 4.27, 31.41], [-4.59, 8.34, 30.98], [-6.09, 7.02, 30.94], [-3.93, 10.11, 30.99], [-3.36, 3.1, 30.55], [-2.88, 6.97, 30.51], [-2.37, 9.31, 29.72], [-4.85, 6.01, 29.9]], "relaxed_positions_A": [[-4.16, 5.47, 7.73], [-2.08, 10.12, 7.07], [-2.08, 8.82, 9.29], [-4.16, 7.35, 9.39], [-4.16, 5.87, 11.48], [-2.08, 10.27, 11.42], [-2.08, 8.83, 13.53], [-4.16, 7.36, 13.53], [-4.16, 5.89, 15.61], [-2.08, 10.3, 15.61], [-2.08, 8.83, 17.69], [-4.16, 7.36, 17.69], [-4.16, 5.89, 19.77], [-2.08, 10.3, 19.77], [-2.08, 8.83, 21.85], [-4.16, 7.36, 21.85], [-4.19, 5.75, 23.82], [-2.15, 10.22, 24.0], [-2.16, 8.5, 25.94], [-4.31, 7.21, 25.85], [-4.44, 5.52, 27.71], [-2.35, 10.01, 27.97], [-4.16, 11.35, 7.73], [2.08, 4.23, 7.07], [-6.24, 8.82, 9.29], [0.0, 1.47, 9.39], [-4.16, 11.75, 11.48], [2.08, 4.38, 11.42], [2.08, 2.94, 13.53], [0.0, 1.47, 13.53], [0.0, 0.0, 15.61], [2.08, 4.41, 15.61], [2.08, 2.94, 17.69], [0.0, 1.47, 17.69], [0.0, 0.0, 19.77], [2.08, 4.41, 19.77], [2.08, 2.94, 21.85], [0.0, 1.47, 21.85], [-0.01, 0.04, 23.97], [2.09, 4.43, 23.9], [2.1, 2.94, 25.94], [-0.04, 1.59, 26.04], [-4.23, 11.76, 27.98], [2.18, 4.24, 28.05], [-0.0, 5.47, 7.73], [-2.08, 4.23, 7.07], [-2.08, 2.93, 9.29], [0.0, 7.35, 9.39], [0.0, 5.87, 11.48], [-2.08, 4.38, 11.42], [-2.08, 2.94, 13.53], [0.0, 7.36, 13.53], [0.0, 5.89, 15.61], [-2.08, 4.41, 15.61], [-2.08, 2.94, 17.69], [0.0, 7.36, 17.69], [0.0, 5.89, 19.77], [-2.08, 4.41, 19.77], [-2.08, 2.94, 21.85], [0.0, 7.36, 21.85], [0.04, 5.92, 23.93], [-2.03, 4.43, 23.96], [-2.02, 3.21, 26.24], [0.15, 7.49, 25.94], [0.29, 6.05, 27.99], [-2.05, 4.87, 28.22], [2.76, 5.13, 48.73], [0.83, 2.39, 48.72], [-1.04, 1.35, 48.3], [-0.5, 5.38, 48.21], [-2.03, 4.35, 47.82], [-0.04, 7.16, 47.83], [-7.11, 5.64, 48.29], [1.18, 4.2, 47.51], [1.59, 6.57, 46.69], [-0.92, 3.01, 46.69], [-4.99, 10.37, 46.07], [-6.7, 7.95, 46.07], [-2.87, 2.64, 45.44], [0.73, 4.51, 45.22], [0.12, 2.74, 45.01], [2.2, 5.68, 45.01], [-0.47, 0.94, 44.81], [-5.16, 8.68, 44.54], [1.14, 6.91, 43.87], [-1.39, 3.33, 43.87], [2.77, 4.8, 43.25], [1.13, 2.48, 43.25], [-1.01, 1.33, 42.58], [-0.47, 5.36, 42.34], [-1.96, 4.2, 42.14], [0.13, 7.15, 42.14], [-7.6, 5.98, 41.93], [1.26, 4.13, 41.69], [1.64, 6.54, 41.03], [-0.88, 2.98, 41.03], [-5.04, 10.34, 40.39], [-6.68, 8.02, 40.4], [-2.91, 2.66, 39.73], [0.72, 4.51, 39.49], [0.13, 2.73, 39.28], [2.21, 5.67, 39.28], [-0.47, 0.95, 39.08], [-5.17, 8.69, 38.84], [1.13, 6.89, 38.17], [-1.39, 3.33, 38.17], [2.77, 4.8, 37.54], [1.13, 2.48, 37.54], [-1.01, 1.33, 36.88], [-0.47, 5.36, 36.64], [-1.96, 4.2, 36.43], [0.13, 7.15, 36.43], [-7.6, 5.98, 36.22], [1.26, 4.13, 35.98], [1.64, 6.54, 35.32], [-0.88, 2.98, 35.32], [-5.04, 10.31, 34.71], [-6.7, 8.01, 34.72], [-2.91, 2.67, 34.04], [0.7, 4.53, 33.75], [0.1, 2.73, 33.6], [2.21, 5.68, 33.61], [-0.47, 0.94, 33.37], [-5.19, 8.63, 33.14], [1.09, 6.89, 32.53], [-1.42, 3.38, 32.48], [2.82, 4.81, 31.87], [1.14, 2.44, 31.93], [-1.07, 1.35, 31.18], [-0.68, 5.5, 30.88], [-1.97, 4.11, 30.59], [0.1, 7.24, 30.74], [-7.78, 6.05, 30.11], [1.04, 4.21, 30.58], [1.55, 6.42, 29.76], [-0.63, 2.98, 29.85], [-1.4, 8.07, 48.73], [-3.34, 5.34, 48.72], [-5.21, 4.3, 48.3], [-4.67, 8.33, 48.21], [-6.19, 7.29, 47.82], [-4.2, 10.11, 47.83], [-2.94, 2.7, 48.29], [-2.99, 7.14, 47.51], [-2.57, 9.51, 46.69], [-5.09, 5.95, 46.69], [-0.83, 7.42, 46.07], [-2.54, 5.01, 46.07], [-7.03, 5.58, 45.44], [-3.43, 7.45, 45.22], [-4.04, 5.68, 45.01], [-1.97, 8.62, 45.01], [-4.63, 3.89, 44.81], [-1.0, 5.74, 44.54], [-3.03, 9.85, 43.87], [-5.56, 6.27, 43.87], [-1.39, 7.75, 43.25], [-3.03, 5.42, 43.25], [-5.17, 4.27, 42.58], [-4.63, 8.31, 42.34], [-6.12, 7.15, 42.14], [-4.04, 10.09, 42.14], [-3.44, 3.04, 41.93], [-2.9, 7.08, 41.69], [-2.52, 9.49, 41.03], [-5.04, 5.93, 41.03], [-0.88, 7.4, 40.39], [-2.52, 5.07, 40.4], [-7.07, 5.61, 39.73], [-3.44, 7.46, 39.49], [-4.04, 5.67, 39.28], [-1.96, 8.62, 39.28], [-4.63, 3.89, 39.08], [-1.01, 5.74, 38.84], [-3.03, 9.84, 38.17], [-5.55, 6.27, 38.17], [-1.39, 7.75, 37.54], [-3.03, 5.42, 37.54], [-5.17, 4.27, 36.88], [-4.63, 8.31, 36.64], [-6.12, 7.15, 36.43], [-4.04, 10.09, 36.43], [-3.44, 3.04, 36.22], [-2.9, 7.08, 35.98], [-2.52, 9.49, 35.32], [-5.04, 5.93, 35.32], [-0.89, 7.41, 34.7], [-2.51, 5.07, 34.72], [-7.08, 5.64, 34.05], [-3.44, 7.48, 33.8], [-4.05, 5.68, 33.61], [-1.96, 8.65, 33.59], [-4.62, 3.88, 33.37], [-1.05, 5.75, 33.12], [-3.02, 9.92, 32.4], [-5.55, 6.29, 32.56], [-1.46, 7.84, 31.85], [-3.08, 5.45, 31.84], [-5.1, 4.34, 31.22], [-4.6, 8.35, 30.92], [-6.17, 7.17, 30.62], [-4.01, 10.14, 30.78], [-3.52, 3.11, 30.41], [-2.91, 7.06, 30.35], [-2.49, 9.4, 29.52], [-4.83, 6.05, 29.72]], "largest_force_eV_per_A": 0.065}, "notes_on_the_results": {"warnings": ["In the slab of YCrO₃, the elements' potentials have shifted from the bulk's by amounts that differ by 0.29 eV, and their mean places its edges."]}, "run_times": ["structure search with the learned potential PET-MAD and D3 (206 atoms): 478 s on 16 vCPUs (AMD EPYC).", "r²SCAN+rVV10 potentials and edges of a bulk crystal in our DFT code, 2 runs (2 to 20 atoms): 12 to 13 s each on 16 vCPUs (AMD EPYC, Intel Xeon).", "HSE06 band edges of a bulk crystal in our DFT code, 2 runs (2 to 20 atoms): 19 s each on 16 vCPUs (AMD EPYC, Intel Xeon).", "r²SCAN+rVV10 relaxation of a slab in our DFT code, 3 runs (66 to 206 atoms): 35 to 3,704 s each on 16 vCPUs (AMD EPYC).", "r²SCAN+rVV10 single point of a slab in our DFT code (206 atoms): 266 s on 60 vCPUs (Intel Xeon).", "r²SCAN+rVV10 single point of a slab in our DFT code, 2 runs (66 to 140 atoms): 38 to 211 s each on 16 vCPUs (AMD EPYC)."]}